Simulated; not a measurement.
{"formula": "InSbTe3", "space_group": "Pnma", "property": "band gap", "method": {"name": "HSE06, without phonons or spin–orbit coupling, but for the values that name the coupling", "program": "dft", "known_error": "In our tests on 27 semiconductors to which it gave under 1 eV, HSE06 missed the measured gap by 0.2 eV on average."}, "notes": ["HSE06's band edges were sought on its k-mesh, at points where the ground state's bands lie at or near their edges, and where its own levels pointed to a narrower gap. So a place that symmetry doesn't fix is usually taken from those bands, and is only rough.", "The change that spin–orbit coupling makes to the gap is from HSE06 made self-consistent with it.", "In our tests on 16 gaps under 4 eV, HSE06 with the coupling was 0.2 eV narrower than measured on average, and it can be 1 eV narrower in an ionic crystal.", "Coordinates of k are in the reciprocal axes of the conventional cell."], "structure": {"cell": {"a": 10.872, "b": 4.399, "c": 14.585}, "sites": [["In", "4c", 0.1014, 0.25, 0.0734], ["Sb", "4c", 0.0293, 0.25, 0.6233], ["Te", "4c", 0.0568, 0.25, 0.8817], ["Te", "4c", 0.1469, 0.25, 0.4532], ["Te", "4c", 0.2929, 0.25, 0.1949]], "relaxed_in": "r²SCAN+rVV10", "starting_structure": "a guess, made by putting other elements into another crystal's structure, and relaxing or resizing it with learned potentials"}, "values": {"band_gap_eV": 0.9, "gap_type": "indirect", "valence_top_at": "near k = (0, 0.14, 0)", "conduction_bottom_at": "Γ", "least_direct_gap_eV": 1.21, "least_direct_gap_at": "near k = (0, 0.14, 0.25)", "band_gap_with_spin_orbit_eV": 0.79, "least_direct_gap_with_spin_orbit_eV": 1.07}, "ground_state": {"method": "r²SCAN+rVV10", "program": "dft", "energy_above_hull_meV_per_atom": 36, "band_gap_eV": 0.58, "band_gap_with_spin_orbit_eV": 0.5, "magnetic_order": "none"}, "notes_on_the_results": {"notes": ["At their nearest, the two edges' k-points lie 0.20 Å⁻¹ apart."]}, "run_times": {"this_property": ["HSE06 single point with band energies (20 atoms, 12 k-points, bands at 4 k-points): 37 s on 32 vCPUs (AMD EPYC).", "HSE06 single point with band energies (20 atoms, 6 k-points, bands at 2 k-points): 24 s on 16 vCPUs (AMD EPYC).", "HSE06+SOC single point with band energies (20 atoms, 6 k-points, bands at 2 k-points): 1.8 min on 32 vCPUs (AMD EPYC).", "Together these used 84 vCPU-minutes."]}}